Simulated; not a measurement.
{"series": "Competing phases: perovskite CaTiO₃ with 4 M for Ti in 8 formula units, with its cations in a quasi-random order, stress-free", "what_changes": "M", "about": "These values are gathered from the members' own records, and the series may have further members that aren't given here. A pair of members is compared in the methods that have both. The methods disagree on it if two put it in opposite orders, each by more than any stated margin, and it's otherwise too close to tell if one is within that margin. Signs are counted likewise. A percentage is null where the mean size is within the margin. Agreement between methods doesn't show that they're right.", "quantities": [{"quantity": "its energy over the compounds into which it could split, in meV per formula unit", "methods_and_checks": ["DFT in VASP at 0 K, in small ordered cells, from structures that the learned potential PET-MAD proposed. Each functional has its own relaxations, but for HSE06, which is on the r²SCAN+rVV10 structures. For such cells it has no check against measurements. A doped cell is one arrangement in one shape of cell, either of which can decide the sign of a change."], "members": [{"member": "Hf", "note": "As the cell repeats, its added Hf atoms form an endless network of sites under 4 Å apart.", "r²SCAN+rVV10": 77.7, "PBEsol": 74.1, "LDA": 83.8, "HSE06": 76.4}, {"member": "Sn", "note": "As the cell repeats, its added Sn atoms form an endless network of sites under 4 Å apart.", "r²SCAN+rVV10": 47.3, "PBEsol": 49.1, "LDA": 52.5, "HSE06": 48.9}, {"member": "Zr", "note": "As the cell repeats, its added Zr atoms form an endless network of sites under 4 Å apart.", "r²SCAN+rVV10": 91.4, "PBEsol": 81.5, "LDA": 93.6, "HSE06": 84.9}], "agreement": {"margin": 1.5, "all methods": {"on_each_member's_sign": {"agree": 3, "disagree": 0}, "on_each_pair's_order": {"agree": 3, "disagree": 0}}, "PBEsol against r²SCAN+rVV10": {"on_each_member's_sign": {"agree": 3, "disagree": 0}, "on_each_pair's_order": {"agree": 3, "disagree": 0}, "mean_difference": -3.9, "mean_absolute_difference_as_percent_of_the_mean_size": 7.1, "mean_absolute_difference_in_changes_between_members_as_percent_of_their_mean_size": 26.5}, "LDA against r²SCAN+rVV10": {"on_each_member's_sign": {"agree": 3, "disagree": 0}, "on_each_pair's_order": {"agree": 3, "disagree": 0}, "mean_difference": 4.5, "mean_absolute_difference_as_percent_of_the_mean_size": 6.2, "mean_absolute_difference_in_changes_between_members_as_percent_of_their_mean_size": 8.8}, "HSE06 against r²SCAN+rVV10": {"on_each_member's_sign": {"agree": 3, "disagree": 0}, "on_each_pair's_order": {"agree": 3, "disagree": 0}, "mean_difference": -2.07, "mean_absolute_difference_as_percent_of_the_mean_size": 4.3, "mean_absolute_difference_in_changes_between_members_as_percent_of_their_mean_size": 18.4}}}]}